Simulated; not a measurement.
{"material": "Fm-3m BaSe(100) on P-3m1 CaZn₂P₂(0001)", "family": "junctions of semiconductors and insulators", "design": {"substrate": "CaZn2P2", "film": "BaSe", "fit": 1}, "method": "One abrupt interface between two stoichiometric slabs in vacuum, at 0 K, with the film strained to the substrate. Indices are on the axes of each space group's standard setting. Each crystal was relaxed beforehand in r²SCAN+rVV10 in VASP. The learned potential PET-MAD ranked its faces and endings, and with D3 chose the arrangement, and but for magnetic metals and some other magnets set the film's thinning and inner displacements and each slab's far face, which DFT holds as they are. r²SCAN+rVV10 in our DFT code (PAW, 480 eV, dipole correction) relaxed up to 6 Å on each side of the interface, and the same atoms of each slab alone, for up to three pairs of endings. The values are those of the pair with the highest work of separation less the cost of its two cuts, which is the potential's less what the bare slabs gain in DFT. Band edges are those of the unstrained bulk crystals in HSE06, plus any spin–orbit shift from r²SCAN in VASP, lined up by the atoms' potentials in each slab's middle, and followed to the interface along any field there.", "check_against_measurements": {"summary": "The valence offsets were compared with published measurements on 103 pairs, whatever face was measured, and the conduction offsets on 40, many of them derived from measured gaps. They were 0.91 and 0.93 eV off (root mean square). Half of the valence offsets were within 0.38 eV, but 19 missed by over 1 eV, and the worst by 3.9 eV. Sorted afterwards, those with a face that is said to be made neutral by a partly filled plane, or with a warning of a field, did no better than predicting no change, and those with a gap of over 6 eV were about 1.2 eV off. The work and the dipole are unchecked. About a fifth of the library was added after this comparison: most of its magnets, ordered alloys and semimetals, every crystal of over 24 atoms, and those with Pr, Nd or a noble gas.", "properties": {"valence offset": {"bar": "missed, with a mean error in a change of 0.92 eV, against a bar of 0.35 and 1.76 for predicting no change", "least_change_taken_as_resolved": "0.95 eV"}, "conduction offset": {"bar": "missed, with a mean error in a change of 0.70 eV, against a bar of 0.35 and 1.42 for predicting no change", "least_change_taken_as_resolved": "0.95 eV"}}}, "known_limit": "Our DFT code often warns that a k-mesh, which is shifted off Γ, lacks the crystal's symmetry. For 107 bulk crystals with that warning, the HSE06 gaps were within 0.1 eV of VASP's. Its effect on the slabs is untested.", "warnings": ["Nothing tests how far the two crystals would react in time, or whether this interface could be grown. Other faces, endings or oxygen contents can give very different values."], "substrate": {"formula": "CaZn2P2", "space_group": "P-3m1", "lattice_lengths_A": [4.004, 4.004, 6.79], "face": "(0001)", "cells_in_the_ending": 1, "outer_planes_before_relaxing": "Zn, P at 0.7 Å, Ca at 2.5 Å", "on_the_relaxed_bare_face": "each element's outermost atom lies at a depth of 0.0 Å for Zn, 0.4 Å for P and 2.3 Å for Ca", "hse06_gap_eV": 1.5, "r2scan_rvv10_gap_without_spin_orbit_coupling_eV": 1.08, "spin_orbit_coupling_included": true, "bare_ionisation_energy_eV": 4.83, "bare_electron_affinity_eV": 3.33}, "film": {"formula": "BaSe", "space_group": "Fm-3m", "lattice_lengths_A": [6.609, 6.609, 6.609], "face": "(100)", "cells_in_the_ending": 1, "outer_planes_before_relaxing": "BaSe, BaSe at 3.3 Å", "on_the_relaxed_bare_face": "each element's outermost atom lies at a depth of 0.0 Å for Se and 0.0 Å for Ba", "note": "The lattice lengths are the unstrained crystal's, and the bare levels the strained film's.", "hse06_gap_eV": 2.67, "r2scan_rvv10_gap_without_spin_orbit_coupling_eV": 2.31, "spin_orbit_coupling_included": true, "bare_ionisation_energy_eV": 4.89, "bare_electron_affinity_eV": 2.22}, "fit": "3 cells of BaSe(100) on 5 of CaZn₂P₂(0001), with [001] along [1-100], in 69.4 Å² and 136 atoms; the film is strained by +4.9% and +1.0% in the plane and −0.8% along its normal", "values": {"valence_offset_eV": -1.44, "conduction_offset_eV": -0.26, "work_of_separation_J_per_m2": 0.67, "shortest_distance_across_A": 2.53, "interface_dipole_eV": -1.37, "alignment": "staggered (type II), with the lower conduction edge in BaSe and the higher valence edge in CaZn₂P₂"}, "standard_errors": {}, "definitions": {"valence_offset_eV": "The film's valence edge less the substrate's.", "conduction_offset_eV": "The film's conduction edge less the substrate's.", "work_of_separation_J_per_m2": "The energy to part the interface into two relaxed slabs, with the film still strained.", "shortest_distance_across_A": "The shortest distance between an atom of the substrate and one of the film.", "interface_dipole_eV": "How far joining raises the film's levels against the substrate's, from where a common vacuum level puts them."}, "search": ["the learned potential PET-MAD, with D3's dispersion, relaxed 32 placings, and has a work of separation of 0.77 J/m² for this one", "CaZn₂P₂ ends, before relaxing and in one cell of its face, in Zn, P at 0.7 Å, Ca at 2.5 Å", "BaSe ends, before relaxing and in one cell of its face, in BaSe, BaSe at 3.3 Å"], "other_endings": [], "bonding": "shortest distance across 2.53 Å (Se–Zn, the film's atom first); contacts within 1.17 times their covalent radii and 0.7 Å of both atoms' shortest: Se–Zn 4.3 per nm² at 2.53–2.69 Å, Ba–Zn 2.9 per nm² at 3.22 Å, Ba–P 4.3 per nm² at 3.36–3.61 Å", "structure": {"cell_A": [[0.0, 6.935, 0.0], [-10.009, -3.467, 0.0], [0.0, 0.0, 57.6]], "symbols": "Zn P Ca P Zn Zn P Ca P Zn Zn P Ca P Zn Zn P Ca P Zn Zn P Ca P Zn Zn P Ca P Zn Zn P Ca P Zn Zn P Ca P Zn Zn P Ca P Zn Zn P Ca P Zn Zn P Ca P Zn Zn P Ca P Zn Zn P Ca P Zn Zn P Ca P Zn Zn P Ca P Zn Zn P Ca P Zn Zn P Ca P Zn Zn P Ca P Zn Zn P Ca P Zn Zn P Ca P Zn Ba Se Ba Se Ba Se Ba Se Ba Se Ba Se Ba Se Ba Se Ba Se Ba Se Ba Se Ba Se Ba Se Ba Se Ba Se Ba Se Ba Se Ba Se", "substrate_atoms": 100, "positions_from_the_learned_potential_A": [[-6.01, 1.16, 6.8], [-8.01, 2.31, 7.16], [-8.01, -0.0, 9.07], [-6.01, 1.16, 10.84], [-8.01, 2.31, 11.54], [-6.01, 1.16, 13.35], [-8.01, 2.31, 14.05], [-8.01, -0.0, 15.84], [-6.01, 1.16, 17.62], [-8.01, 2.31, 18.33], [-6.01, 1.16, 20.14], [-8.01, 2.31, 20.84], [-8.01, -0.0, 22.63], [-6.01, 1.16, 24.41], [-8.01, 2.31, 25.12], [-6.01, 1.16, 26.93], [-8.02, 2.32, 27.62], [-8.08, -0.04, 29.31], [-6.02, 1.1, 31.11], [-7.98, 2.27, 31.3], [-2.0, 1.16, 6.8], [-4.01, 2.31, 7.16], [-4.0, -0.0, 9.07], [-2.0, 1.16, 10.84], [-4.0, 2.31, 11.54], [-2.0, 1.16, 13.35], [-4.0, 2.31, 14.05], [-4.0, -0.0, 15.84], [-2.0, 1.16, 17.62], [-4.0, 2.31, 18.33], [-2.0, 1.16, 20.14], [-4.0, 2.31, 20.84], [-4.0, -0.0, 22.63], [-2.0, 1.16, 24.41], [-4.0, 2.31, 25.12], [-2.0, 1.16, 26.93], [-3.98, 2.31, 27.62], [-3.9, 0.05, 29.45], [-2.0, 1.3, 31.47], [-4.22, 2.37, 32.0], [-4.01, 4.62, 6.8], [-6.01, -1.16, 7.16], [-6.01, 3.47, 9.07], [-4.0, 4.62, 10.84], [-6.01, -1.16, 11.54], [-4.0, 4.62, 13.35], [-6.01, -1.16, 14.05], [-6.01, 3.47, 15.84], [-4.0, 4.62, 17.62], [-6.01, -1.16, 18.33], [-4.0, 4.62, 20.14], [-6.01, -1.16, 20.84], [-6.01, 3.47, 22.63], [-4.0, 4.62, 24.41], [-6.01, -1.16, 25.12], [-4.0, 4.62, 26.93], [-5.99, -1.15, 27.62], [-5.94, 3.43, 29.3], [-4.0, 4.67, 31.32], [-6.04, -1.2, 31.29], [-8.01, -2.31, 6.8], [-0.0, 2.31, 7.16], [-0.0, -0.0, 9.07], [-8.01, -2.31, 10.84], [0.0, 2.31, 11.54], [-8.01, -2.31, 13.35], [0.0, 2.31, 14.05], [0.0, 0.0, 15.84], [-8.01, -2.31, 17.62], [0.0, 2.31, 18.33], [-8.01, -2.31, 20.14], [0.0, 2.31, 20.84], [0.0, 0.0, 22.63], [-8.01, -2.31, 24.41], [0.0, 2.31, 25.12], [-8.01, -2.31, 26.93], [-0.03, 2.31, 27.62], [-0.1, 0.05, 29.46], [-7.99, -2.37, 31.12], [-9.8, -1.1, 32.01], [-0.0, 4.62, 6.8], [-2.0, 5.78, 7.16], [-2.0, 3.47, 9.07], [-0.0, 4.62, 10.84], [-2.0, 5.78, 11.54], [0.0, 4.62, 13.35], [-2.0, 5.78, 14.05], [-2.0, 3.47, 15.84], [0.0, 4.62, 17.62], [-2.0, 5.78, 18.33], [0.0, 4.62, 20.14], [-2.0, 5.78, 20.84], [-2.0, 3.47, 22.63], [0.0, 4.62, 24.41], [-2.0, 5.78, 25.12], [0.0, 4.62, 26.93], [-2.0, 5.77, 27.64], [-2.0, 3.5, 29.54], [-0.01, 4.67, 31.33], [-2.01, 5.91, 32.09], [-8.69, -0.96, 50.77], [-8.7, 2.51, 50.8], [-8.69, 2.51, 47.58], [-8.7, -0.96, 47.57], [-8.7, -0.96, 44.28], [-8.7, 2.51, 44.28], [-8.7, 2.51, 41.01], [-8.7, -0.96, 41.01], [-8.7, -0.96, 37.72], [-8.69, 2.51, 37.68], [-8.75, 2.54, 34.42], [-8.81, -0.97, 34.47], [-5.36, 2.51, 50.77], [-5.36, -0.96, 50.8], [-5.36, -0.95, 47.58], [-5.36, 2.51, 47.57], [-5.36, 2.51, 44.28], [-5.36, -0.96, 44.28], [-5.36, -0.96, 41.01], [-5.36, 2.51, 41.01], [-5.35, 2.51, 37.72], [-5.37, -0.96, 37.68], [-5.3, -0.94, 34.42], [-5.24, 2.5, 34.47], [-2.02, 5.98, 50.77], [-2.02, 2.51, 50.8], [-2.02, 2.51, 47.58], [-2.02, 5.98, 47.57], [-2.02, 5.98, 44.28], [-2.02, 2.51, 44.28], [-2.02, 2.51, 41.01], [-2.02, 5.98, 41.01], [-2.02, 5.98, 37.78], [-2.02, 2.51, 37.78], [-2.02, 2.57, 34.57], [-2.02, 5.95, 34.62]], "relaxed_positions_A": [[-6.01, 1.16, 6.8], [-8.01, 2.31, 7.16], [-8.01, -0.0, 9.07], [-6.01, 1.16, 10.84], [-8.01, 2.31, 11.54], [-6.01, 1.16, 13.35], [-8.01, 2.31, 14.05], [-8.01, 0.0, 15.84], [-6.01, 1.16, 17.62], [-8.01, 2.31, 18.33], [-6.01, 1.16, 20.14], [-8.01, 2.31, 20.84], [-8.01, 0.0, 22.63], [-6.01, 1.16, 24.41], [-8.01, 2.31, 25.12], [-6.01, 1.16, 26.93], [-8.02, 2.32, 27.63], [-8.08, -0.04, 29.31], [-6.02, 1.09, 31.13], [-7.98, 2.26, 31.3], [-2.0, 1.16, 6.8], [-4.01, 2.31, 7.16], [-4.0, -0.0, 9.07], [-2.0, 1.16, 10.84], [-4.0, 2.31, 11.54], [-2.0, 1.16, 13.35], [-4.0, 2.31, 14.05], [-4.0, 0.0, 15.84], [-2.0, 1.16, 17.62], [-4.0, 2.31, 18.33], [-2.0, 1.16, 20.14], [-4.0, 2.31, 20.84], [-4.0, 0.0, 22.63], [-2.0, 1.16, 24.41], [-4.0, 2.31, 25.12], [-2.0, 1.16, 26.93], [-3.98, 2.31, 27.62], [-3.9, 0.05, 29.45], [-2.01, 1.3, 31.48], [-4.22, 2.37, 32.01], [-4.01, 4.62, 6.8], [-6.01, -1.16, 7.16], [-6.01, 3.47, 9.07], [-4.0, 4.62, 10.84], [-6.01, -1.16, 11.54], [-4.0, 4.62, 13.35], [-6.01, -1.16, 14.05], [-6.01, 3.47, 15.84], [-4.0, 4.62, 17.62], [-6.01, -1.16, 18.33], [-4.0, 4.62, 20.14], [-6.01, -1.16, 20.84], [-6.01, 3.47, 22.63], [-4.0, 4.62, 24.41], [-6.01, -1.16, 25.12], [-4.0, 4.62, 26.93], [-5.99, -1.15, 27.63], [-5.94, 3.43, 29.31], [-3.99, 4.67, 31.33], [-6.04, -1.2, 31.3], [-8.01, -2.31, 6.8], [-0.0, 2.31, 7.16], [-0.0, -0.0, 9.07], [-8.01, -2.31, 10.84], [0.0, 2.31, 11.54], [-8.01, -2.31, 13.35], [0.0, 2.31, 14.05], [0.0, 0.0, 15.84], [-8.01, -2.31, 17.62], [0.0, 2.31, 18.33], [-8.01, -2.31, 20.14], [0.0, 2.31, 20.84], [0.0, 0.0, 22.63], [-8.01, -2.31, 24.41], [0.0, 2.31, 25.12], [-8.01, -2.31, 26.93], [-0.03, 2.31, 27.62], [-0.1, 0.05, 29.46], [-7.99, -2.37, 31.14], [-9.8, -1.1, 32.02], [-0.0, 4.62, 6.8], [-2.0, 5.78, 7.16], [-2.0, 3.47, 9.07], [-0.0, 4.62, 10.84], [-2.0, 5.78, 11.54], [0.0, 4.62, 13.35], [-2.0, 5.78, 14.05], [-2.0, 3.47, 15.84], [0.0, 4.62, 17.62], [-2.0, 5.78, 18.33], [0.0, 4.62, 20.14], [-2.0, 5.78, 20.84], [-2.0, 3.47, 22.63], [0.0, 4.62, 24.41], [-2.0, 5.78, 25.12], [0.0, 4.62, 26.93], [-2.0, 5.77, 27.64], [-2.0, 3.5, 29.53], [-0.02, 4.67, 31.33], [-2.01, 5.91, 32.11], [-8.69, -0.96, 50.8], [-8.69, 2.51, 50.82], [-8.69, 2.52, 47.61], [-8.69, -0.96, 47.6], [-8.69, -0.96, 44.31], [-8.69, 2.51, 44.31], [-8.69, 2.51, 41.03], [-8.69, -0.96, 41.03], [-8.69, -0.95, 37.74], [-8.68, 2.51, 37.71], [-8.74, 2.55, 34.42], [-8.8, -0.95, 34.5], [-5.35, 2.51, 50.8], [-5.35, -0.96, 50.82], [-5.35, -0.95, 47.61], [-5.35, 2.51, 47.6], [-5.36, 2.51, 44.31], [-5.36, -0.96, 44.31], [-5.36, -0.96, 41.03], [-5.36, 2.51, 41.03], [-5.35, 2.51, 37.74], [-5.36, -0.96, 37.71], [-5.3, -0.92, 34.42], [-5.23, 2.51, 34.5], [-2.02, 5.98, 50.8], [-2.02, 2.51, 50.82], [-2.02, 2.52, 47.61], [-2.02, 5.98, 47.6], [-2.02, 5.98, 44.31], [-2.02, 2.51, 44.31], [-2.02, 2.51, 41.03], [-2.02, 5.98, 41.03], [-2.02, 5.99, 37.8], [-2.02, 2.5, 37.81], [-2.01, 2.59, 34.58], [-2.02, 5.96, 34.64]], "largest_force_eV_per_A": 0.03}, "run_times": ["structure search with the learned potential PET-MAD and D3 (136 atoms): 122 s on 16 vCPUs (AMD EPYC).", "r²SCAN+rVV10 potentials and edges of a bulk crystal in our DFT code, 2 runs (2 to 5 atoms): 6 to 7 s each on 16 vCPUs (AMD EPYC, Intel Xeon).", "HSE06 band edges of a bulk crystal in our DFT code, 2 runs (2 to 5 atoms): 6 to 8 s each on 16 vCPUs (AMD EPYC).", "r²SCAN+rVV10 relaxation of a slab in our DFT code, 3 runs (36 to 136 atoms): 46 to 301 s each on 16 vCPUs (AMD EPYC).", "r²SCAN+rVV10 single point of a slab in our DFT code, 3 runs (36 to 136 atoms): 69 to 154 s each on 16 vCPUs (AMD EPYC, Intel Xeon)."]}